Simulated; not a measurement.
{"series": "incorporation of an adatom, as the crystal changes (dopant: Mg; its sublattice: cation sites; face: (110); cover: none)", "what_changes": "the crystal", "about": "These values are gathered from the members' own records, and the series may have further members that aren't given here. A pair of members is compared in the methods that have both. The methods disagree on it if two put it in opposite orders, each by more than any stated margin, and it's otherwise too close to tell if one is within that margin. Signs are counted likewise. A percentage is null where the mean size is within the margin. Agreement between methods doesn't show that they're right.", "quantities": [{"quantity": "the incorporation energy, in eV", "methods_and_checks": ["Plane-wave PAW DFT on slabs in the DFT code, with no zero-point terms. A learned potential proposed the structures, r²SCAN+rVV10 converged them, and any other method is a single point on those. This sort of energy hasn't been checked against measurements. RPBE has no dispersion term, so can put a state that dispersion binds, as it does a large adsorbed molecule, far too high. The methods' agreement is therefore also counted without it."], "members": [{"member": "AlAs", "r²SCAN+rVV10": -0.28, "HSE06-D3(BJ)": -0.29, "rev-vdW-DF2": -0.2, "RPBE": -0.22}, {"member": "GaAs", "r²SCAN+rVV10": -0.4, "HSE06-D3(BJ)": -0.41, "rev-vdW-DF2": -0.37, "RPBE": -0.35, "ωB97M-V": -0.46}, {"member": "GaP", "r²SCAN+rVV10": -0.37, "HSE06-D3(BJ)": -0.39, "rev-vdW-DF2": -0.36, "RPBE": -0.36, "ωB97M-V": -0.4}, {"member": "GaSb", "note": "Its own record lists a doubt.", "r²SCAN+rVV10": -0.29, "HSE06-D3(BJ)": -0.31, "rev-vdW-DF2": -0.28, "RPBE": -0.26}, {"member": "InAs", "note": "Its own record lists a doubt.", "r²SCAN+rVV10": -0.71, "HSE06-D3(BJ)": -0.76, "rev-vdW-DF2": -0.65, "RPBE": -0.49, "ωB97M-V": -0.8}, {"member": "InP", "r²SCAN+rVV10": -0.72, "HSE06-D3(BJ)": -0.72, "rev-vdW-DF2": -0.7, "RPBE": -0.69, "ωB97M-V": -0.74}], "agreement": {"margin": 0.03, "all methods but RPBE": {"on_each_member's_sign": {"agree": 6, "disagree": 0}, "on_each_pair's_order": {"agree": 12, "disagree": 1, "too_close_to_tell": 2}}, "all methods": {"on_each_member's_sign": {"agree": 6, "disagree": 0}, "on_each_pair's_order": {"agree": 12, "disagree": 1, "too_close_to_tell": 2}}, "HSE06-D3(BJ) against r²SCAN+rVV10": {"on_each_member's_sign": {"agree": 6, "disagree": 0}, "on_each_pair's_order": {"agree": 12, "disagree": 0, "too_close_to_tell": 3}, "mean_difference": -0.0183, "mean_absolute_difference_as_percent_of_the_mean_size": 4.0, "mean_absolute_difference_in_changes_between_members_as_percent_of_their_mean_size": 8.3}, "rev-vdW-DF2 against r²SCAN+rVV10": {"on_each_member's_sign": {"agree": 6, "disagree": 0}, "on_each_pair's_order": {"agree": 12, "disagree": 0, "too_close_to_tell": 3}, "mean_difference": 0.035, "mean_absolute_difference_as_percent_of_the_mean_size": 7.6, "mean_absolute_difference_in_changes_between_members_as_percent_of_their_mean_size": 14.6}, "ωB97M-V against r²SCAN+rVV10": {"on_each_member's_sign": {"agree": 4, "disagree": 0}, "on_each_pair's_order": {"agree": 4, "disagree": 0, "too_close_to_tell": 2}, "mean_difference": -0.05, "mean_absolute_difference_as_percent_of_the_mean_size": 9.1, "mean_absolute_difference_in_changes_between_members_as_percent_of_their_mean_size": 17.6}, "RPBE against r²SCAN+rVV10": {"on_each_member's_sign": {"agree": 6, "disagree": 0}, "on_each_pair's_order": {"agree": 12, "disagree": 0, "too_close_to_tell": 3}, "mean_difference": 0.0667, "mean_absolute_difference_as_percent_of_the_mean_size": 14.4, "mean_absolute_difference_in_changes_between_members_as_percent_of_their_mean_size": 33.2}}}]}